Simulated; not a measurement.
{"solid": "Ti7Cl16", "about": "A crystal that was tested as a rival to conductors in their atomic layer deposition. It may be unstable, or no solid at these temperatures. It was relaxed from a database's structure, with no shaking. No other forms were searched, so this needn't be the lowest or the usual one.", "method": "Plane-wave PAW DFT, with no Hubbard U or spin–orbit coupling. rev-vdW-DF2 made the structures, and the other functionals are single points on those. Each energy had a search for lower electronic states, and is extrapolated to no smearing. optB88-vdW is close kin to rev-vdW-DF2, so their agreement shows little, and RPBE has no dispersion, which leaves layered and molecular crystals strained or unbound. Every functional's thermal terms come from rev-vdW-DF2's harmonic phonons (by phonopy), at a fixed volume, with no electronic, magnetic or configurational entropy. Melting, sublimation and other changes of phase are ignored.", "lab_check": "This sort of solid hasn't been checked against measurements here.", "formation_in_eV_an_atom": {"from": "solid Ti and Cl₂ as an ideal gas at 1 bar", "static_energy": {"rev-vdW-DF2": -1.742, "r²SCAN+rVV10": -1.935, "optB88-vdW": -1.823, "RPBE": -1.439}, "agreement_on_that": "The methods agree on the sign, and range over 0.50 eV an atom, or 29% of their mean.", "enthalpy_at_298_K": {"rev-vdW-DF2": -1.727, "r²SCAN+rVV10": -1.92, "optB88-vdW": -1.808, "RPBE": -1.424}, "free_energy_at_200_°C": {"rev-vdW-DF2": -1.446, "r²SCAN+rVV10": -1.638, "optB88-vdW": -1.526, "RPBE": -1.142}, "free_energy_at_300_°C": {"rev-vdW-DF2": -1.388, "r²SCAN+rVV10": -1.58, "optB88-vdW": -1.469, "RPBE": -1.084}, "free_energy_at_400_°C": {"rev-vdW-DF2": -1.331, "r²SCAN+rVV10": -1.523, "optB88-vdW": -1.412, "RPBE": -1.028}}, "in_rev-vdW-DF2": {"space_group": "Pnnm (58)", "volume_in_Å³_an_atom": 20.72, "shortest_distances_in_Å": {"Cl–Cl": 3.28, "Cl–Ti": 2.343, "Ti–Ti": 2.792}, "structure": {"cell": {"a_Å": 9.869, "b_Å": 14.228, "c_Å": 6.787, "alpha": 90.0, "beta": 90.0, "gamma": 90.0}, "fractional_positions": "Ti 0.0000 0.0000 0.0000; Ti 0.5000 0.5000 0.5000; Ti 0.5368 0.7650 0.5000; Ti 0.4632 0.2350 0.5000; Ti 0.0368 0.7350 0.0000; Ti 0.9632 0.2650 0.0000; Ti 0.7464 0.8657 0.7057; Ti 0.2536 0.1343 0.7057; Ti 0.2464 0.6343 0.7943; Ti 0.7536 0.3657 0.7943; Ti 0.2536 0.1343 0.2943; Ti 0.7464 0.8657 0.2943; Ti 0.7536 0.3657 0.2057; Ti 0.2464 0.6343 0.2057; Cl 0.7596 0.9978 0.5000; Cl 0.2404 0.0022 0.5000; Cl 0.2596 0.5022 0.0000; Cl 0.7404 0.4978 0.0000; Cl 0.7538 0.9849 0.0000; Cl 0.2462 0.0151 0.0000; Cl 0.2538 0.5151 0.5000; Cl 0.7462 0.4849 0.5000; Cl 0.7713 0.7522 0.0000; Cl 0.2287 0.2478 0.0000; Cl 0.2713 0.7478 0.5000; Cl 0.7287 0.2522 0.5000; Cl 0.7712 0.7302 0.5000; Cl 0.2288 0.2698 0.5000; Cl 0.2712 0.7698 0.0000; Cl 0.7288 0.2302 0.0000; Cl 0.0064 0.8694 0.7507; Cl 0.9936 0.1306 0.7507; Cl 0.5064 0.6306 0.7493; Cl 0.4936 0.3694 0.7493; Cl 0.9936 0.1306 0.2493; Cl 0.0064 0.8694 0.2493; Cl 0.4936 0.3694 0.2507; Cl 0.5064 0.6306 0.2507; Cl 0.5107 0.8768 0.7508; Cl 0.4893 0.1232 0.7508; Cl 0.0107 0.6232 0.7492; Cl 0.9893 0.3768 0.7492; Cl 0.4893 0.1232 0.2492; Cl 0.5107 0.8768 0.2492; Cl 0.9893 0.3768 0.2508; Cl 0.0107 0.6232 0.2508"}, "phonons": {"atoms_in_the_supercell": 92, "highest_in_cm⁻¹_with_no_LO–TO_splitting": 406, "zero_point_energy_in_eV_an_atom": 0.039, "entropy_at_298_K_in_J/K_a_mole_of_formula_units": 669.6}}, "Kohn–Sham_gap_in_eV_on_the_k-mesh,_which_can_miss_the_band_edges_or_a_crossing": {"rev-vdW-DF2": 0.0, "r²SCAN+rVV10": 0.21, "optB88-vdW": 0.0, "RPBE": 0.0}, "moments_in_μB": {"rev-vdW-DF2": {"largest_on_an_atom": 1.33, "net_a_formula_unit": 0.0}, "r²SCAN+rVV10": {"largest_on_an_atom": 1.52, "net_a_formula_unit": 0.0}, "optB88-vdW": {"largest_on_an_atom": 1.34, "net_a_formula_unit": 0.0}, "RPBE": {"largest_on_an_atom": 1.38, "net_a_formula_unit": 0.0}}, "doubts": ["Only collinear magnetic orders that fit this cell were searched. Without a U these functionals describe such a salt's open d shells poorly.", "Some of these results are doubtful; see the notes after them."], "notes_on_the_results": {"doubts": ["In r²SCAN+rVV10 the search couldn't confirm that its electronic state is the lowest."]}, "run_times": ["rev-vdW-DF2 relaxation of a crystal, 2 runs (46 atoms): 28 to 44 s each on 16 vCPUs (AMD EPYC).", "rev-vdW-DF2 single point, with a search for lower electronic states, 2 runs (46 atoms): 61 to 110 s each on 16 vCPUs (AMD EPYC).", "r²SCAN+rVV10 single point, with a search for lower electronic states (46 atoms): 561 s on 16 vCPUs (AMD EPYC).", "optB88-vdW single point, with a search for lower electronic states (46 atoms): 109 s on 16 vCPUs (AMD EPYC).", "RPBE single point, with a search for lower electronic states (46 atoms): 274 s on 16 vCPUs (AMD EPYC).", "rev-vdW-DF2 forces for phonopy's finite displacements, in the DFT code (92 atoms): 457 s on 16 vCPUs (AMD EPYC)."]}